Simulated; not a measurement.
{"property": "local vibrational modes of a defect", "host": "α-Al₂O₃", "formula": "Al2O3", "defect": "an interstitial H paired with an interstitial H", "symbol": "H_i–H_i", "charge": "+2", "space_group_of_the_host": "R-3c", "series": ["Local modes of an interstitial H paired with another defect, in α-Al₂O₃", "Local modes of H_i–H_i in α-Al₂O₃, by charge", "Local modes of H_i–H_i(+2) across hosts"], "method": "Every value is calculated by DFT, and not measured, in the plane-wave PAW program VASP 6.6.1, and is in the meta-GGA r²SCAN unless it's under another method's name. The cell has 80 sites, on the lattice of r²SCAN in our DFT code, with one mean-value k-point, a cutoff of 500 eV and the PAW files Al, H_GW and O_GW_new. Its charge has a uniform background, and its forces no correction for that. Each run began with a rough one in PBEsol, from neutral atoms, whose mismatch in charge can set off a BRMIX warning there. The form and spin that it starts from were the lowest at this charge in HSE06, in a search of many sites, shapes and spins in our DFT code, on an earlier build, in which this charge is stable for some Fermi levels. That leaves out states whose carrier spreads into the host's bands. Such a search misses a lower form in about 4% of cases. r²SCAN relaxed that start, and moved each light atom (H#2 and H#1) by ±0.02 Å along three axes. The other force constants began as the perfect supercell's in r²SCAN, with guessed springs for new bonds. Those that a local mode needs were then calculated, by further moves along it, until at least 95% of it lay along calculated moves. That analysis is by our own code. To compare methods, the screened hybrid HSE06 and the GGAs PBEsol and RPBE were each set to relax the defect in that cell, and to move it there along the highest of those modes, up to three (only the highest of a degenerate set), allowing for a small change in their shape. All keep that one lattice. Each method's own would change its values. A stretch's anharmonic levels solve Schrödinger's equation on r²SCAN's curve along that mode alone. That leaves out its coupling to bends, rotation and the neighbours' own motion, which matters most for H between two atoms or in a strong hydrogen bond. There is no dispersion term, spin–orbit coupling, temperature or zero-point expansion of the lattice.", "lab_check": "For modes of H, r²SCAN passed a check against 43 measured lines, mostly stretches, in Si, Ge, III–V and II–VI compounds and oxides. Taking the anharmonic fundamental where one is given, it was 3.3% off on average and 12% at worst, and its changes between defects in one host were 15% off, with the right sign in all 61 that were over 3%. Ten of those stretches have only a harmonic value, which was 5% too high on average. With the same anharmonic shifts, HSE06 was about 4% off (mostly too high), PBEsol 6% (mostly too low) and RPBE 3%. Over both H and heavier atoms, 45 isotope shifts were 4.6% off. Most of the measured lines were read in abstracts, reviews and tables, and no mode in a gap of the host's bands was among them.", "known_error": "In 95 defects in oxides, nitrides and other crystals with wide gaps, a cell of about twice this size changed local modes by 0.5% on average and 2.6% at most, but for one that relaxed otherwise. A 2×2×2 k-mesh changed those of about 120 defects by 0.2% on average and 3% at most. Harder PAW files at 950 eV changed 115 defects' modes by 0.5% on average and 7% at most. Moving every atom changed three defects' by at most 0.2%. A mode near a band's edge can count as local in one cell and not in another, and one can be missed if it's weakly localised, above all in a gap, or if it lies mostly on a displaced neighbour. Under 1,000 cm⁻¹ HSE06's values, which come from its forces, are now and then rough. ", "definitions": "A local mode here lies outside the perfect crystal's phonon bands (over 1% above their top, or in a gap and 2.5% clear of them), and has at least 30% of its kinetic energy on the light atoms and their neighbours. The defect's other atoms may have modes of their own, which are given apart, and only where they were calculated and lie over 2% above the bands. The point group is that of the atoms within about 3 Å of the defect, to 0.05 Å. Modes that it makes degenerate are given as one, at their mean, since the cell's shape and its k-points can split them, and can lower the point group too. Wavenumbers are harmonic unless they're called anharmonic, and are for each element's commonest isotope. Whether a mode shows in infrared absorption or Raman scattering isn't calculated. A light atom's force constants and own wavenumbers are with every other atom held, along its three principal axes, and aren't lines of a spectrum. Its quartiles are those of the wavenumbers among which its kinetic energy along that axis is shared once all atoms move. Inside the host's bands these are rough, since they rest mostly on the perfect crystal's force constants, and are no sharp lines. A small v is a vacancy.", "notes": ["r²SCAN with harder PAW files at 950 eV has no value for a mode that may mix strongly with others in that method, or that it found unstable."], "structure_in_r²SCAN": {"shape": "One Al lies between the sites, with 6 O at 1.80 to 2.03 Å. One H lies between the sites, with 1 O at 0.99 Å. One H lies between the sites, with 1 O at 0.99 Å. A 6-fold site of Al is empty, 1.58 Å from the Al, 1.42 Å from the H and 1.42 Å from the H.", "point_group": "C1", "atoms_Å": {"H#1": "0.000 0.000 0.000", "H#2": "0.931 2.076 0.018", "O#3": "0.680 2.608 -0.776", "O#4": "0.606 -0.049 -0.784", "Al#5": "-0.142 1.326 2.132", "O#6": "1.517 1.258 1.383", "O#7": "-0.982 -0.095 1.384"}, "largest_force_left_eV/Å": 0.006}, "electrons_in_r²SCAN": {"net_spin_μB": 0, "least_gap_within_one_spin_at_the_k_point_eV": 7.5, "energies_of_other_net_spins_above_it_unrelaxed_eV": {"2 μB": 7.87}}, "top_of_the_host's_phonon_bands_in_r²SCAN": "877 cm⁻¹, from the force constants of a perfect cell of 190 sites. Those lack the long-range field of the longest longitudinal optical waves, which may lie higher, or in a gap. Without that field a gap among the optical bands can also close, and a mode in it then isn't listed.", "local_modes": [{"r²SCAN_wavenumber_cm⁻¹": 3257, "degeneracy": 1, "lies": "271% above the host's phonon bands", "motion": "It mainly stretches O#3–H#2.", "shares_of_its_kinetic_energy": {"H#2": 0.93, "O#3": 0.06}, "moves_for_a_longest_of_1": {"H#1": "-0.05 0.01 0.08", "H#2": "0.22 -0.55 0.80", "O#3": "-0.02 0.03 -0.05"}, "changes_of_bonds_with_those_moves": {"H#2–O#3": 1.06, "H#1–O#4": 0.1}, "direction_of_H#2's_move": "37° from the c axis", "isotopes_in_r²SCAN": [{"change": "D in place of H at H#2 and H#1", "wavenumber_cm⁻¹": 2373, "shift_cm⁻¹": -884.4, "ratio_of_H's_to_D's": 1.373}, {"change": "¹⁸O in place of ¹⁶O at O#3", "wavenumber_cm⁻¹": 3247, "shift_cm⁻¹": -10.4}], "anharmonic_in_r²SCAN": {"fundamental_cm⁻¹": "not given, as the stretch pulls on the neighbours too hard for one coordinate to describe it, which makes its harmonic value rough too", "change_in_O#3–H#2_in_Å_and_energy_in_eV": ["-0.264 2.866", "-0.132 0.472", "0.000 0.000", "0.132 0.232", "0.264 0.659", "0.397 1.058", "0.529 1.363"]}, "by_method_cm⁻¹": {"r²SCAN": 3257, "HSE06": 3342, "PBEsol": 3002, "RPBE": 3146, "r²SCAN with harder PAW files at 950 eV": 3286}, "methods'_range_as_%_of_their_mean": 10.7}, {"r²SCAN_wavenumber_cm⁻¹": 3216, "degeneracy": 1, "lies": "267% above the host's phonon bands", "motion": "It mainly stretches O#4–H#1.", "shares_of_its_kinetic_energy": {"H#1": 0.93, "O#4": 0.06}, "moves_for_a_longest_of_1": {"H#1": "-0.61 0.08 0.79", "H#2": "-0.02 0.06 -0.07", "O#4": "0.04 0.00 -0.05"}, "changes_of_bonds_with_those_moves": {"H#2–O#3": -0.1, "H#1–O#4": 1.06}, "direction_of_H#1's_move": "38° from the c axis", "isotopes_in_r²SCAN": [{"change": "D in place of H at H#2 and H#1", "wavenumber_cm⁻¹": 2343, "shift_cm⁻¹": -872.8, "ratio_of_H's_to_D's": 1.372}, {"change": "¹⁸O in place of ¹⁶O at O#4", "wavenumber_cm⁻¹": 3206, "shift_cm⁻¹": -10.4}], "anharmonic_in_r²SCAN": {"fundamental_cm⁻¹": "not given, as the stretch pulls on the neighbours too hard for one coordinate to describe it, which makes its harmonic value rough too", "change_in_O#4–H#1_in_Å_and_energy_in_eV": ["-0.266 2.854", "-0.133 0.468", "0.000 0.000", "0.133 0.227", "0.266 0.642", "0.399 1.023", "0.532 1.309", "0.665 1.550"]}, "by_method_cm⁻¹": {"r²SCAN": 3216, "HSE06": 3299, "PBEsol": 2953, "RPBE": 3100, "r²SCAN with harder PAW files at 950 eV": 3262}, "methods'_range_as_%_of_their_mean": 11.0}, {"r²SCAN_wavenumber_cm⁻¹": 1277, "degeneracy": 1, "lies": "46% above the host's phonon bands", "motion": "H#1 moves across its bond to O#4: a bend, or wag.", "shares_of_its_kinetic_energy": {"H#1": 0.86, "H#2": 0.09, "O#4": 0.03}, "moves_for_a_longest_of_1": {"H#1": "-0.75 -0.36 -0.55", "H#2": "-0.11 0.23 0.20"}, "direction_of_H#1's_move": "56° from the c axis", "isotopes_in_r²SCAN": [{"change": "D in place of H at H#2 and H#1", "wavenumber_cm⁻¹": 940, "shift_cm⁻¹": -336.3, "ratio_of_H's_to_D's": 1.358}, {"change": "¹⁸O in place of ¹⁶O at O#4", "wavenumber_cm⁻¹": 1274, "shift_cm⁻¹": -2.1}], "by_method_cm⁻¹": {"r²SCAN": 1277, "HSE06": 1279, "PBEsol": 1261, "RPBE": 1260}, "methods'_range_as_%_of_their_mean": 1.5}, {"r²SCAN_wavenumber_cm⁻¹": 1247, "degeneracy": 1, "lies": "42% above the host's phonon bands", "motion": "H#2 moves across its bond to O#3: a bend, or wag.", "shares_of_its_kinetic_energy": {"H#2": 0.86, "H#1": 0.08, "O#3": 0.03}, "moves_for_a_longest_of_1": {"H#1": "-0.25 -0.08 -0.18", "H#2": "0.56 -0.60 -0.57"}, "direction_of_H#2's_move": "55° from the c axis", "isotopes_in_r²SCAN": [{"change": "D in place of H at H#2 and H#1", "wavenumber_cm⁻¹": 923, "shift_cm⁻¹": -324.1, "ratio_of_H's_to_D's": 1.351}, {"change": "¹⁸O in place of ¹⁶O at O#3", "wavenumber_cm⁻¹": 1245, "shift_cm⁻¹": -2.1}]}, {"r²SCAN_wavenumber_cm⁻¹": 1072, "degeneracy": 1, "lies": "22% above the host's phonon bands", "motion": "It's shared by H#1 and H#2.", "shares_of_its_kinetic_energy": {"H#2": 0.45, "H#1": 0.44, "O#3": 0.03, "O#4": 0.03}, "moves_for_a_longest_of_1": {"H#1": "0.28 -0.90 0.29", "H#2": "0.82 0.55 0.13", "O#3": "-0.05 -0.03 -0.02", "O#4": "-0.02 0.06 -0.02"}, "direction_of_H#2's_move": "82° from the c axis", "isotopes_in_r²SCAN": [{"change": "D in place of H at H#2 and H#1", "no_value": "It then mixes with other modes, or no longer counts as local."}]}, {"r²SCAN_wavenumber_cm⁻¹": 984, "degeneracy": 1, "lies": "12% above the host's phonon bands", "motion": "It's shared by H#1 and H#2.", "shares_of_its_kinetic_energy": {"H#1": 0.43, "H#2": 0.42, "O#4": 0.03, "O#3": 0.03}, "moves_for_a_longest_of_1": {"H#1": "-0.18 0.96 -0.21", "H#2": "0.78 0.59 0.16", "O#3": "-0.05 -0.02 -0.03", "O#4": "0.00 -0.06 0.03"}, "direction_of_H#1's_move": "78° from the c axis", "isotopes_in_r²SCAN": [{"change": "D in place of H at H#2 and H#1", "no_value": "It then mixes with other modes, or no longer counts as local."}]}], "light_atoms_in_r²SCAN": [{"atom": "H#2", "neighbours_Å": {"O#3": 0.989}, "nearest_N_O_or_F_that_it_faces": "O#6, at 1.70 Å from it and 2.68 Å from O#3, with an angle of 174° at the H", "principal_axes": [{"axis": "-0.22 0.56 -0.80", "force_constant_eV/Å²": 37.0, "own_wavenumber_cm⁻¹": 3160, "quartiles_cm⁻¹": [3260, 3260, 3260]}, {"axis": "-0.54 0.61 0.57", "force_constant_eV/Å²": 5.52, "own_wavenumber_cm⁻¹": 1221, "quartiles_cm⁻¹": [1250, 1250, 1250]}, {"axis": "0.81 0.56 0.17", "force_constant_eV/Å²": 3.62, "own_wavenumber_cm⁻¹": 988, "quartiles_cm⁻¹": [980, 980, 1070]}], "harmonic_zero_point_energy_saved_by_D_meV": 95}, {"atom": "H#1", "neighbours_Å": {"O#4": 0.992}, "nearest_N_O_or_F_that_it_faces": "O#7, at 1.70 Å from it and 2.69 Å from O#4, with an angle of 174° at the H", "principal_axes": [{"axis": "-0.61 0.08 0.79", "force_constant_eV/Å²": 36.1, "own_wavenumber_cm⁻¹": 3120, "quartiles_cm⁻¹": [3220, 3220, 3220]}, {"axis": "0.76 0.35 0.55", "force_constant_eV/Å²": 5.74, "own_wavenumber_cm⁻¹": 1245, "quartiles_cm⁻¹": [1280, 1280, 1280]}, {"axis": "0.23 -0.93 0.27", "force_constant_eV/Å²": 3.58, "own_wavenumber_cm⁻¹": 983, "quartiles_cm⁻¹": [980, 980, 1070]}], "harmonic_zero_point_energy_saved_by_D_meV": 95}], "bonds_by_method_Å": {"H#2–O#3": {"r²SCAN": 0.989, "HSE06": 0.984, "PBEsol": 1.012, "RPBE": 0.997, "r²SCAN with harder PAW files at 950 eV": 0.987}, "H#2···O#6": {"r²SCAN": 1.696, "HSE06": 1.696, "PBEsol": 1.637, "RPBE": 1.662, "r²SCAN with harder PAW files at 950 eV": 1.698}, "H#1–O#4": {"r²SCAN": 0.992, "HSE06": 0.987, "PBEsol": 1.015, "RPBE": 1.0, "r²SCAN with harder PAW files at 950 eV": 0.99}, "H#1···O#7": {"r²SCAN": 1.7, "HSE06": 1.699, "PBEsol": 1.64, "RPBE": 1.666, "r²SCAN with harder PAW files at 950 eV": 1.702}}, "host_crystal": {"primitive_cell_Å": ["-4.7596 0.0000 0.0000", "2.3798 -4.1219 0.0000", "-2.3798 1.3740 4.3321"], "supercell_matrices": {"80 sites": [[-2, -2, 0], [-2, 0, 0], [0, 0, -2]]}}, "run_times": ["r²SCAN relaxation, force constants and local modes, in VASP, in the small cell (82 atoms): 2,866 s on 16 vCPUs (AMD EPYC).", "HSE06 relaxation and displacements, in VASP, in the small cell (82 atoms): 1,039 s on 16 vCPUs (AMD EPYC).", "PBEsol relaxation and displacements, in VASP, in the small cell (82 atoms): 266 s on 16 vCPUs (Intel Xeon).", "RPBE relaxation and displacements, in VASP, in the small cell (82 atoms): 238 s on 16 vCPUs (AMD EPYC).", "r²SCAN relaxation and displacements, in VASP, in the small cell, with harder PAW files at 950 eV, begun again by direct minimisation as density mixing had failed (82 atoms): 5,520 s on 16 vCPUs (Intel Xeon).", "r²SCAN single point at another spin, in VASP, in the small cell (82 atoms): 156 s on 16 vCPUs (Intel Xeon)."]}